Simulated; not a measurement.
{"formula": "Eu2As6O11", "space_group": "P1", "property": "orbital make-up of the electronic states", "method": {"name": "r²SCAN, with Löwdin's projections of the states", "program": "our DFT code", "known_error": "In our tests on 61 crystals, our DFT code and VASP agreed within 0.05 eV on a centre and 1 point on a share nine times in ten, but another choice of orbitals often changes a share by 10 to 60% of itself, and typically moves a centre by 0.1 eV, or by 0.3 for an early metal's d and 0.7 for a metal's p."}, "notes": ["Our DFT code projects the states on free atoms' orbitals, made orthogonal by Löwdin's method, and our own script averages over energy, so counts and shares are approximate.", "A shell's centre is the mean energy of the middle 80% of its filled states, over all its element's atoms, and its marks are the means around their 10% and 90% points. Its count includes its share of the bonds, so a formally empty shell has one too.", "What a shell has below the lowest energy that is counted, as in the 2s bands of N, O and F, is left out, so its count can be short.", "Energies are from the valence-band top, and states are counted down to −12 eV, or −17 for As 4s. A shell may have gaps between its marks, so its centre is a mean and needn't be a level. Weight in a distant band can pull a mark far out, and the centre too.", "The shares of the highest filled and the lowest empty state are means over any states that are degenerate with them. Those within 0.3 eV can differ, since a flatter band nearby can outweigh that state.", "The rest of the states lies in shells that aren't named, such as most elements' outer s, or in no orbital, as between the atoms. Most metals' empty p shells aren't projected on, so their neighbours' counts and shares take in part of that weight.", "The d shell of Eu is wide enough to take in part of the neighbours' states, so its weight in the filled states can be too high.", "These states are calculated without spin–orbit coupling, which would split Eu 4f.", "The remaining notes are on the crystal's structure and ground state.", "r²SCAN can make the volume of a compound of divalent Eu 5% too small.", "r²SCAN puts europium's filled 4f states too high, so the real gap may be much wider than r²SCAN's.", "r²SCAN can choose the wrong magnetic order, or give one to a crystal that really has none."], "caution": "The crystal's structure or ground state is in some doubt; see the notes after the results.", "values": {"filled_shells": {"Eu 5d": {"electrons_per_atom": 0.7, "centre_eV": -6.37, "lower_mark_eV": -9.0, "upper_mark_eV": -4.2}, "Eu 4f": {"electrons_per_atom": 6.9, "centre_eV": -0.19, "lower_mark_eV": -0.3, "upper_mark_eV": -0.1}, "As 4s": {"electrons_per_atom": 1.3, "centre_eV": -10.56, "lower_mark_eV": -14.2, "upper_mark_eV": -4.1}, "As 4p": {"electrons_per_atom": 1.7, "centre_eV": -7.14, "lower_mark_eV": -9.4, "upper_mark_eV": -4.1}, "O 2p": {"electrons_per_atom": 4.6, "centre_eV": -6.33, "lower_mark_eV": -9.0, "upper_mark_eV": -4.2}}, "shares_within_0.3_eV_of_the_valence_band_top_percent": {"Eu 4f": 97, "As 4p": 1, "O 2p": 1, "the rest": 1}, "shares_within_0.3_eV_of_the_conduction_band_bottom_percent": {"As 4p": 53, "O 2p": 20, "Eu 4f": 8, "Eu 5d": 3, "As 4s": 2, "the rest": 14}, "shares_of_the_highest_filled_state_percent": {"Eu 4f": 97, "O 2p": 1, "As 4p": 1, "the rest": 1}, "shares_of_the_lowest_empty_state_percent": {"As 4p": 59, "O 2p": 21, "As 4s": 2, "Eu 5d": 2, "the rest": 16}, "other_spins_edge_below_the_valence_band_top_eV": 3.32, "other_spins_edge_above_the_conduction_band_bottom_eV": 0.0, "top_and_bottom_have_opposite_spins": true}, "structure": {"cell": {"a": 5.195, "b": 6.857, "c": 8.93, "alpha": 69.66, "beta": 84.55, "gamma": 82.05}, "sites": [["Eu", "1a", 0, 0, 0], ["Eu", "1a", 0.4493, 0.624, 0.8461], ["As", "1a", 0.0391, 0.9189, 0.5451], ["As", "1a", 0.4713, 0.7034, 0.344], ["As", "1a", 0.4942, 0.1886, 0.2569], ["As", "1a", 0.5049, 0.1581, 0.7157], ["As", "1a", 0.9702, 0.4444, 0.1723], ["As", "1a", 0.9771, 0.4329, 0.6241], ["O", "1a", 0.0175, 0.6402, -0.0026], ["O", "1a", 0.1166, 0.9717, 0.7078], ["O", "1a", 0.1951, 0.7577, 0.2468], ["O", "1a", 0.2285, 0.2478, 0.1268], ["O", "1a", 0.2286, 0.3341, 0.7682], ["O", "1a", 0.3553, 0.77, 0.5252], ["O", "1a", 0.5146, 0.9607, 0.8956], ["O", "1a", 0.6283, 0.9469, 0.2356], ["O", "1a", 0.7098, 0.3382, 0.0995], ["O", "1a", 0.7299, 0.3157, 0.7703], ["O", "1a", 0.8851, 0.6768, 0.6583]], "relaxed_in": "r²SCAN", "starting_structure": "a guess, made by putting other elements into another crystal's structure, and relaxing or resizing it with learned potentials"}, "ground_state": {"method": "r²SCAN", "program": "our DFT code", "energy_above_hull_meV_per_atom": 46, "magnetic_order": "ferromagnetic", "kind_of_order_is_decided_in_this_method": false}, "notes_on_the_results": {"notes": ["The remaining notes are on the crystal's structure and ground state.", "The magnetic order is undecided, since the lowest states are too close to rank with confidence."]}, "run_times": {"this_property": ["Our DFT code, r²SCAN single point with density of states (19 atoms, 210 k-points, 693-point k-mesh for the density of states, spin-polarised): 12 min on 16 vCPUs (Intel Xeon)."]}}